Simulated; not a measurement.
{"subject": "a clean grain boundary", "material": "Ge (diamond)", "boundary": "Σ59 (553)[1-10] symmetric tilt boundary", "method": "Plane-wave PAW DFT in our DFT code, at 0 K, without vibrations or spin–orbit coupling. The cell is a periodic bicrystal of 84 atoms, with two equivalent boundaries about 16 Å apart. r²SCAN relaxed its atoms (to 0.01 eV/Å, from a shaken start in place of the program's test for saddles) and its third vector, with the other two held at r²SCAN's bulk lattice. The boundary's energy is the bicrystal's excess over the perfect crystal, on the same k-points in the plane. The work of separation is the energy to part one boundary into two faces in the same repeat, so it has no plastic work and no larger reconstruction. The faces are as the cut leaves them, and may keep part of the boundary. r²SCAN relaxed the faces on a coarser mesh, and their energy is on the bicrystal's. The values in HSE06 and PBEsol are single points on r²SCAN's structures, scaled evenly to each method's own bulk volume. The bicrystal's mesh has 7 k-points (5 in HSE06), a Gaussian smearing of 0.01 eV is extrapolated to none, and the smooth cutoff's middle is 450 eV in r²SCAN, 300 eV in HSE06 and 450 eV in PBEsol. The search for lower electronic states was on for these energies.", "search": "Potentials only proposed the structures. 699 trials, many with annealing, varied the grains' slide and the boundary's number of atoms, in repeats of up to 2 coincidence cells. Most ran on Tersoff's and Kumagai's potentials for silicon, scaled to this lattice, and the learned potential PET-MAD ranked the best. The first two searches, which were independent, ended on the same energy. r²SCAN relaxed 3 candidates, and this is the lowest that ended soundly, or the simplest within 0.003 J/m² plus 0.7% of it. The cut is the weakest that the potential found among 53 flat and wavy ones, with the two weakest compared in r²SCAN.", "lab_check": "Our energies of semiconductors' boundaries have no lab check, as we found no usable measurement in Si or Ge.", "our_tests": "These are of samples from all our crystals. Of 62 boundaries searched again, about three times as long and from other seeds, 4 fell by 3 to 5% in energy and no other by over 1%. In 30, grains 1.7 times as thick changed the energy by 1.3% on average (at most 6.5%), and the excess volume by 0.03 Å (10% of its mean). Relaxing 13 again, with no symmetry and the program's own tolerances and test for saddles, left 12 within 0.5%, while one grain of the other transformed. On six, VASP's r²SCAN was within 3% of our DFT code's in the work of separation, and in the energy within 4%, or 0.003 J/m² for a twin of 0.02.", "doubts": ["Its work of separation is an upper bound, as a larger repeat or a further search may find a weaker cut.", "Some of these results are doubtful; see the notes after them."], "geometry": {"relation": "The upper grain is the lower one turned by 180° about the boundary's normal.", "disorientation_deg": 46.0, "lower_grain's_directions": {"x": "[1-10]", "y": "[3 3 -10]"}, "r²SCAN_lattice_constants_A": [5.677, 5.677, 5.677], "in_series": ["symmetric tilt about [1-10], at 134.0° (the tilt angle, which is 0° on (001))"]}, "boundary_energy_J_m2": {"r²SCAN": 0.361, "HSE06": 0.356, "PBEsol": 0.306}, "work_of_separation_J_m2": {"r²SCAN": 2.12, "HSE06": 2.1, "PBEsol": 1.91}, "agreement": "The methods agree on the sign of the boundary's energy, and span 15% of r²SCAN's value. The methods agree on the sign of the work of separation, and span 10% of r²SCAN's value.", "r²SCAN_plain_faces": {"about": "r²SCAN relaxed the perfect crystal's slab, 14 Å thick or more and in its smallest repeat, at the flat cut on this plane that the potential found weakest. Where the grains' planes differ, it's the mean of their two slabs. The work to those faces is the work of that cleaving less the boundary's energy.", "work_of_cleaving_the_perfect_crystal_J_m2": 2.49, "work_of_separation_to_those_faces_J_m2": 2.13}, "r²SCAN_form": {"about": "A bond joins atoms within 3.07 Å. An atom is disturbed if its nearest shells, of twelve or more atoms, lie, as a root mean square, over a tenth of the shortest bond from their places in either grain. A hole's radius is the distance from its middle to the nearest nucleus. Counts are for one boundary.", "excess_volume_A3_per_A2": 0.07, "repeat_in_coincidence_cells": 1, "repeat's_area_A2": 61.9, "the_boundary's_plane_is": "no mirror or glide plane", "disturbed_atoms_per_nm2": 32.3, "net_bonds_missing_per_nm2": 0.0, "bonds_cut_in_separation_per_nm2": 11.3, "shortest_distances_A": {"bicrystal": {"Ge–Ge": 2.37}, "bulk": {"Ge–Ge": 2.46}}, "roomiest_hole's_radius_A": {"bicrystal": 2.81, "bulk": 2.46}}, "r²SCAN_sites": {"about": "The 12 most disturbed of the boundary's unlike sites, and then the bulk's.", "columns": ["element", "height_over_the_boundary_A", "in_each_repeat", "bonds", "shortest_bond_A", "mean_bond_A", "voronoi_volume_A3", "bader_charge_e"], "rows": [["Ge", -0.19, 1, 4, 2.4, 2.46, 22.7, -0.01], ["Ge", -0.67, 1, 4, 2.4, 2.43, 21.8, -0.03], ["Ge", 0.81, 1, 4, 2.41, 2.42, 22.4, -0.02], ["Ge", 1.72, 1, 4, 2.41, 2.41, 21.8, -0.03], ["Ge", 1.76, 1, 4, 2.47, 2.53, 25.9, 0.01], ["Ge", -0.85, 1, 4, 2.47, 2.51, 24.9, 0.02], ["Ge", -1.84, 1, 4, 2.43, 2.44, 22.9, -0.01], ["Ge", 0.24, 1, 4, 2.46, 2.47, 24.2, -0.02], ["Ge", -1.14, 1, 4, 2.4, 2.43, 22.6, 0.0], ["Ge", -2.63, 1, 4, 2.45, 2.47, 24.4, -0.02], ["Ge", 2.36, 1, 4, 2.37, 2.41, 21.1, -0.02], ["Ge", 2.57, 1, 4, 2.41, 2.46, 22.9, 0.0], ["Ge", "bulk", null, 4, 2.46, 2.46, 22.9, 0.0]]}, "band_edges_eV": {"about": "The bicrystal's levels are of its sampled k-points alone, which can miss their extremes by tenths of an eV, and a level within about 0.05 eV of an edge can't be told from it. The grains' edges are the perfect crystal's, aligned by the potentials at the atoms in their middles, and where the grains differ, the edge nearer to midgap is taken, and their offset alone narrows the cell's gap. A level beyond its edge, or a gap wider than the crystal's, comes from that sampling or the thin grains, and means only that no level was found in the gap there.", "r²SCAN": {"gap": 0.19, "the_perfect_crystal's_gap": 0.35, "highest_filled_level_over_the_valence_edge": -0.08, "lowest_empty_level_over_the_conduction_edge": -0.25}, "HSE06": {"gap": 0.51, "the_perfect_crystal's_gap": 0.72, "highest_filled_level_over_the_valence_edge": -0.11, "lowest_empty_level_over_the_conduction_edge": -0.32}}, "r²SCAN_other_forms": [{"repeat_in_coincidence_cells": 1, "boundary_energy_J_m2": 0.378, "excess_volume_A3_per_A2": 0.19}, {"repeat_in_coincidence_cells": 1, "boundary_energy_J_m2": 0.406, "excess_volume_A3_per_A2": 0.2}], "r²SCAN_structure": {"about": "The relaxed bicrystal, in Cartesian Å. One boundary lies at z = 15.59, and the other at about 0.", "cell": [[4.014, 0.0, 0.0], [2.007, 15.416, 0.0], [0.0, 0.0, 31.172]], "atoms": ["Ge 5.02 8.83 0.24", "Ge 5.02 13.40 0.81", "Ge 3.01 12.12 1.24", "Ge 1.00 1.04 1.72", "Ge 3.01 4.49 1.76", "Ge 5.02 15.26 2.36", "Ge 1.00 3.29 2.57", "Ge 5.02 8.01 2.58", "Ge 3.01 6.65 3.06", "Ge 3.01 11.40 3.58", "Ge 5.02 10.05 4.02", "Ge 5.02 14.68 4.65", "Ge 1.00 2.76 5.01", "Ge 3.01 13.37 5.06", "Ge 3.01 6.16 5.56", "Ge 3.01 1.47 5.69", "Ge 1.00 4.88 6.22", "Ge 5.02 9.53 6.43", "Ge 3.01 8.23 6.95", "Ge 3.01 12.85 7.42", "Ge 5.02 11.53 7.88", "Ge 3.01 0.94 8.10", "Ge 3.01 15.00 8.62", "Ge 1.00 4.36 8.63", "Ge 3.01 3.09 9.29", "Ge 3.01 7.74 9.38", "Ge 1.00 6.45 9.89", "Ge 5.02 11.02 10.27", "Ge 3.01 9.75 10.86", "Ge 3.01 14.46 11.03", "Ge 5.02 13.10 11.57", "Ge 3.01 2.58 11.70", "Ge 1.00 1.25 12.15", "Ge 1.00 5.95 12.26", "Ge 3.01 4.72 12.95", "Ge 3.01 9.20 13.30", "Ge 5.02 7.90 13.75", "Ge 5.02 12.46 13.97", "Ge 1.00 0.56 14.45", "Ge 3.01 11.22 14.74", "Ge 5.02 14.66 14.91", "Ge 3.01 5.22 15.40", "Ge 1.00 6.59 15.82", "Ge 1.00 2.01 16.40", "Ge 3.01 3.29 16.83", "Ge 5.02 14.38 17.31", "Ge 3.01 10.93 17.34", "Ge 1.00 0.15 17.94", "Ge 5.02 12.12 18.16", "Ge 1.00 7.40 18.17", "Ge 3.01 8.76 18.65", "Ge 3.01 4.02 19.17", "Ge 1.00 5.36 19.61", "Ge 1.00 0.73 20.24", "Ge 5.02 12.66 20.60", "Ge 3.01 2.05 20.65", "Ge 3.01 9.26 21.15", "Ge 3.01 13.94 21.28", "Ge 5.02 10.54 21.80", "Ge 1.00 5.88 22.02", "Ge 3.01 7.18 22.53", "Ge 3.01 2.57 23.00", "Ge 1.00 3.88 23.47", "Ge 3.01 14.48 23.69", "Ge 3.01 0.42 24.21", "Ge 5.02 11.06 24.22", "Ge 3.01 12.33 24.88", "Ge 3.01 7.67 24.97", "Ge 5.02 8.97 25.48", "Ge 1.00 4.40 25.86", "Ge 3.01 5.67 26.45", "Ge 3.01 0.96 26.61", "Ge 1.00 2.32 27.15", "Ge 3.01 12.84 27.29", "Ge 5.02 14.17 27.73", "Ge 5.02 9.47 27.85", "Ge 3.01 10.70 28.54", "Ge 3.01 6.21 28.89", "Ge 1.00 7.52 29.33", "Ge 1.00 2.96 29.56", "Ge 5.02 14.85 30.03", "Ge 3.01 4.20 30.32", "Ge 1.00 0.75 30.50", "Ge 3.01 10.20 30.98"]}, "notes_on_the_results": {"doubts": ["The grains are distorted even in their middles (an atom's neighbours lie up to 0.13 Å from their places), so the two boundaries interact. ", "Its other forms may differ from it only in their grains' thickness.", "In r²SCAN and PBEsol the cleaved cell is spin-polarised."]}, "run_times": ["search for the boundary's low forms, on Tersoff's potential for silicon (in LAMMPS) and the learned potential PET-MAD: 346 s on 16 vCPUs (Intel Xeon).", "search for the boundary's low forms, on Kumagai's potential for silicon (in LAMMPS) and the learned potential PET-MAD: 338 s on 16 vCPUs (Intel Xeon).", "r²SCAN relaxation of the bulk, in our DFT code (2 atoms): 6 s on 16 vCPUs (AMD EPYC).", "r²SCAN relaxation of one form of the boundary, with single points of it and of the perfect crystal, in our DFT code, 3 runs (84 to 88 atoms): 118 to 329 s each on 16 vCPUs (AMD EPYC, Intel Xeon).", "r²SCAN single points of the bicrystal and the perfect crystal, in our DFT code, 3 runs (84 to 88 atoms): 17 to 19 s each on one H100.", "search for the weakest cut, on the learned potential PET-MAD (84 atoms): 75 s on 16 vCPUs (Intel Xeon).", "r²SCAN relaxation and single point of the cleaved cell, in our DFT code, 2 runs (84 atoms): 35 to 66 s each on one H100.", "HSE06 relaxation of the bulk, in our DFT code (2 atoms): 26 s on 16 vCPUs (AMD EPYC).", "HSE06 single points of the bicrystal and the perfect crystal, in our DFT code (84 atoms): 45 s on one H100.", "HSE06 single point of the cleaved cell, in our DFT code (84 atoms): 45 s on one H100.", "PBEsol relaxation of the bulk, in our DFT code (2 atoms): 5 s on 16 vCPUs (AMD EPYC).", "PBEsol single points of the bicrystal and the perfect crystal, in our DFT code (84 atoms): 20 s on one H100.", "PBEsol single point of the cleaved cell, in our DFT code (84 atoms): 22 s on one H100.", "search for the perfect crystal's weakest flat cut, on the learned potential PET-MAD (38 atoms): 39 s on 8 vCPUs (AMD EPYC).", "r²SCAN relaxation and single point of the cleaved cell, in our DFT code (38 atoms): 297 s on 8 vCPUs (Intel Xeon)."]}